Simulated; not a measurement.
{"formula": "Ca4InSn3", "space_group": "Pmm2", "property": "orbital make-up of the electronic states", "method": {"name": "r²SCAN, with Löwdin's projections of the states", "program": "our DFT code", "known_error": "In our tests on 61 crystals, our DFT code and VASP agreed within 0.05 eV on a centre and 1 point on a share nine times in ten, but another choice of orbitals often changes a share by 10 to 60% of itself, and typically moves a centre by 0.1 eV, or by 0.3 for an early metal's d and 0.7 for a metal's p."}, "notes": ["Our DFT code projects the states on free atoms' orbitals, made orthogonal by Löwdin's method, and our own script averages over energy, so counts and shares are approximate.", "A shell's centre is the mean energy of the middle 80% of its filled states, over all its element's atoms, and its marks are the means around their 10% and 90% points. Its count includes its share of the bonds, so a formally empty shell has one too.", "Energies are from the Fermi level, and states are counted down to −17 eV. A shell may have gaps between its marks, so its centre is a mean and needn't be a level. Weight in a distant band can pull a mark far out, and the centre too.", "Densities of states are of both spins, and are converged to about 5%, except beside narrow peaks and in dips. Those at the Fermi level are averaged over about 0.1 eV, so beside a steep edge they take in its tail.", "The rest of the states lies in shells that aren't named, such as most elements' outer s, or in no orbital, as between the atoms. Most metals' empty p shells aren't projected on, so their neighbours' counts and shares take in part of that weight.", "The empty d shell of Ca is projected on for the shares, and not for the counts.", "The d shell of Ca is wide enough to take in part of the neighbours' states, so its weight at the Fermi level can be too high.", "These states are calculated without spin–orbit coupling, which would split In 5p and Sn 5p."], "structure": {"cell": {"a": 4.46, "b": 4.774, "c": 11.489}, "sites": [["Ca", "1a", 0, 0, 0], ["Ca", "1b", 0, 0.5, 0.501], ["Ca", "1c", 0.5, 0, 0.7313], ["Ca", "1d", 0.5, 0.5, 0.2332], ["In", "1a", 0, 0, 0.2844], ["Sn", "1b", 0, 0.5, 0.7842], ["Sn", "1c", 0.5, 0, 0.4484], ["Sn", "1d", 0.5, 0.5, 0.9487]], "relaxed_in": "r²SCAN", "starting_structure": "a guess, made by putting other elements into a known structure and scaling its cell"}, "values": {"filled_shells": {"In 5s": {"electrons_per_atom": 1.5, "centre_eV": -5.36, "lower_mark_eV": -8.2, "upper_mark_eV": -2.2}, "In 5p": {"electrons_per_atom": 2.9, "centre_eV": -1.73, "lower_mark_eV": -5.5, "upper_mark_eV": -0.5}, "Sn 5s": {"electrons_per_atom": 1.6, "centre_eV": -7.41, "lower_mark_eV": -9.3, "upper_mark_eV": -4.1}, "Sn 5p": {"electrons_per_atom": 3.6, "centre_eV": -2.16, "lower_mark_eV": -4.9, "upper_mark_eV": -0.8}}, "states_at_the_fermi_level_per_eV_per_atom": 0.23, "mean_states_per_eV_per_atom_in_ranges_from_the_fermi_level": {"−1.5 to 0 eV": 0.48, "−0.3 to 0 eV": 0.2, "0 to 0.3 eV": 0.29, "0 to 1.5 eV": 0.54}, "shares_at_the_fermi_level_percent": {"Ca 3d": 45, "Sn 5p": 28, "In 5p": 17, "Sn 5s": 2, "In 5s": 1, "the rest": 6}, "states_at_the_fermi_level_per_eV_per_atom_of_its_element": {"Ca 3d": 0.2, "In 5s": 0.018, "In 5p": 0.31, "Sn 5s": 0.012, "Sn 5p": 0.17}}, "ground_state": {"method": "r²SCAN", "program": "our DFT code", "energy_above_hull_meV_per_atom": 0, "magnetic_order": "none"}, "notes_on_the_results": {"notes": ["Within 1.5 eV of the Fermi level the density of states, per eV and atom and averaged over about 0.1 eV, is highest (0.71) at −0.85 eV. Within 1.5 eV of the Fermi level it is lowest (0.19) at −0.20 eV."]}, "run_times": {"this_property": ["Our DFT code, r²SCAN single point with density of states, 2 runs (8 atoms, 192 k-points, 1,260-point k-mesh for the density of states): 25 to 27 s each on 16 vCPUs (AMD EPYC).", "Of these, the runs added for the analysis of the shells (methods run: r²SCAN) used 6.7 vCPU-minutes.", "Of these, the runs added for the analysis of the Fermi level (methods run: r²SCAN) used 7.2 vCPU-minutes.", "A calculation may also rest on runs that weren't added for it."]}}